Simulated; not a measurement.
{"property": "segregation of a dopant, solute or vacancy to a planar fault", "host": "NiAl", "host_structure": "B2", "fault": "antiphase boundary on (1 1 2), with a shift of 1/2[1 1 -1]", "guest": "Mg on a site of Ni", "series": ["Guests on sites of Ni at the antiphase boundary on (1 1 2), with a shift of 1/2[1 1 -1] in B2 NiAl"], "definition": "A segregation energy is that of the cell with the guest at a site, less that with it at the reference, 12.3 Å from the fault's middle. A negative one means that the fault binds the guest.", "method": "r²SCAN, with plane waves and PAW, in a fixed periodic cell of 168 sites, in which the faults lie 25 Å apart and the guest 8.1 Å from its images. The learned potential PET-MAD, which knows no charge, relaxed 15 starts, with the guest or its neighbours pushed off each site. r²SCAN relaxed every atom, from each ideal site, keeping each start's symmetry. The plane waves faded out smoothly about a cutoff of 480 eV, with Gaussian smearing of 0.2 eV, and energies are taken to zero width. It was relaxed on 3×3×1 k-points, and its energy is on 9×7×2. The DFT code's search for lower electronic states ran on each final structure, on the coarser mesh, and included magnetic ones. PBEsol and RPBE repeated the main sites as single points on r²SCAN's structures, at 360 and 360 eV. The structures were scaled by 0.999 for PBEsol and 1.018 for RPBE, which brings the pure host to that functional's own volume. There is no spin–orbit coupling, and no vibration or temperature. Neighbours are listed out to 3.03 Å, or to 1.22 times the nearest one's distance if that is more.", "known_errors": "These segregation energies haven't been checked against measurements. Wider or longer cells, or denser k-meshes, moved the energies of ten substitutional solutes in nonmagnetic elemental metals by 0.005 eV (5%) on average, and at most by 0.02. Larger cells weren't tried in compounds. A search with three times the starts and no symmetry changed one of 13 cases drawn at random, none of them an interstitial, by over 0.01 eV. That was Ni in TiN, by 0.06, which can leave its site in several directions. A metal's expansion is an estimate, corrected by the finer mesh's stress and a guessed stiffness, and can differ by 0.05 Å from its relaxed structure's.", "segregation_energy_on_the_site_nearest_the_fault's_middle_eV": {"r2SCAN": -0.961, "PBEsol": -0.952, "RPBE": -0.897}, "agreement": "The methods agree on the sign. They span 0.064, or 7% of their mean size.", "sites": [{"height_ang": -0.52, "segregation_energy_eV": {"r2SCAN": -0.961, "PBEsol": -0.952, "RPBE": -0.897}, "r2SCAN": {"without_the_guest": {"neighbours_ang": "2 Al at 2.458, 1 Al at 2.471, 1 Al at 2.496, 1 Ni at 2.552, 1 Al at 2.602, 2 Ni at 2.605, 2 Al at 2.738, 1 Ni at 2.805, 1 Al at 2.982", "bader_charge_e": -1.52}, "neighbours_ang": "1 Ni at 2.485, 2 Ni at 2.553, 1 Al at 2.560, 2 Al at 2.694, 1 Al at 2.701, 1 Al at 2.759, 1 Al at 2.857, 2 Al at 2.874, 2 Ni at 2.928, 1 Ni at 2.948", "move_off_the_site_ang": 0.2, "bader_charge_e": 1.57, "segregation_on_the_coarser_mesh_eV": -0.965}}, {"height_ang": -1.81, "segregation_energy_eV": {"r2SCAN": -0.296, "PBEsol": -0.305, "RPBE": -0.303}, "r2SCAN": {"without_the_guest": {"neighbours_ang": "3 Al at 2.423, 1 Al at 2.448, 2 Al at 2.476, 1 Al at 2.513, 1 Ni at 2.552, 2 Ni at 2.800, 1 Ni at 2.851", "bader_charge_e": -1.92}, "neighbours_ang": "1 Ni at 2.468, 1 Al at 2.574, 2 Al at 2.582, 2 Al at 2.655, 1 Al at 2.679, 1 Al at 2.708, 2 Ni at 2.845, 2 Ni at 2.870, 1 Ni at 3.000", "move_off_the_site_ang": 0.24, "segregation_on_the_coarser_mesh_eV": -0.309}}, {"height_ang": -2.9, "segregation_energy_eV": {"r2SCAN": -0.105}, "r2SCAN": {"without_the_guest": {"neighbours_ang": "1 Al at 2.462, 1 Al at 2.468, 2 Al at 2.483, 3 Al at 2.491, 1 Al at 2.513, 2 Ni at 2.800, 1 Ni at 2.805, 1 Ni at 2.880, 2 Ni at 2.900", "bader_charge_e": -1.84}, "neighbours_ang": "1 Al at 2.580, 1 Al at 2.592, 1 Al at 2.613, 4 Al at 2.635, 1 Al at 2.658, 1 Ni at 2.726, 2 Ni at 2.742, 2 Ni at 2.885, 1 Ni at 2.891", "move_off_the_site_ang": 0.04, "segregation_on_the_coarser_mesh_eV": -0.099}}, {"height_ang": -11.11, "segregation_energy_eV": {"r2SCAN": -0.017}, "r2SCAN": {"without_the_guest": {"neighbours_ang": "6 Al at 2.479, 2 Al at 2.482, 5 Ni at 2.864, 1 Ni at 2.869", "bader_charge_e": -1.94}, "neighbours_ang": "2 Al at 2.593, 6 Al at 2.615, 4 Ni at 2.824, 2 Ni at 2.845", "move_off_the_site_ang": 0.0, "bader_charge_e": 1.56, "segregation_on_the_coarser_mesh_eV": -0.02}}, {"height_ang": -12.29, "role": "the reference", "stands_at_eV": 0.0, "r2SCAN": {"without_the_guest": {"neighbours_ang": "8 Al at 2.480, 6 Ni at 2.864", "bader_charge_e": -1.94}, "neighbours_ang": "2 Al at 2.592, 6 Al at 2.615, 4 Ni at 2.825, 2 Ni at 2.842", "move_off_the_site_ang": 0.0, "bader_charge_e": 1.56}}], "relaxation_volume_at_the_reference_from_the_cell's_pressure_r2SCAN_ang3": 9.0, "clean_fault_r2SCAN": {"energy_mJ_per_m2": 826, "expansion_along_the_normal_ang": 0.14, "volume_for_each_site_ang3": 11.81}, "perfect_crystal_r2SCAN": {"space_group": "Pm-3m (221)", "unstrained_cell_to_which_the_indices_refer": {"a_ang": 2.864, "b_ang": 2.864, "c_ang": 2.864, "alpha": 90.0, "beta": 90.0, "gamma": 90.0}, "bulk_modulus_at_fixed_shape_and_sites_GPa": 176}, "structures_r2SCAN": {"about": "The atoms are those nearest the guest, in Å from it, with z along the fault's normal.", "cell_ang": [[8.1, 0.0, 0.0], [0.0, 9.921, 0.0], [-2.025, -2.5, 24.695]], "at_a_height_of_-0.52_ang": ["Mg 0.000 0.000 0.000", "Ni 0.000 -0.875 2.326", "Ni 2.086 0.981 1.097", "Ni -2.085 0.984 1.099", "Al 0.000 2.547 -0.262", "Al 2.118 -0.822 -1.448", "Al -2.115 -0.825 -1.450", "Al -0.001 -2.692 -0.221", "Al 0.001 0.841 -2.628", "Al 0.001 1.642 2.338", "Al -2.109 -1.542 1.196", "Al 2.109 -1.544 1.196", "Ni -1.978 1.643 -1.398", "Ni 1.980 1.646 -1.398", "Ni 0.001 -1.636 -2.452", "Al 2.009 0.042 3.470", "Al -2.009 0.043 3.471", "Ni 4.053 -0.251 -0.102", "Al 0.001 -3.359 2.322", "Ni 2.008 -3.291 -1.415", "Ni -2.007 -3.294 -1.416", "Ni 0.001 3.316 -2.545", "Al 2.068 3.457 1.185", "Al -2.067 3.460 1.186", "Ni -2.022 -0.005 -3.739", "Ni 2.025 -0.004 -3.739"], "at_the_reference": ["Mg 0.000 0.000 0.000", "Al 0.000 -2.592 -0.004", "Al 0.000 2.592 0.004", "Al -2.125 0.882 1.239", "Al 2.125 -0.882 -1.239", "Al -2.126 -0.882 -1.239", "Al 2.126 0.882 1.239", "Al 0.000 0.858 -2.473", "Al 0.000 -0.858 2.473", "Ni -2.005 -1.615 1.163", "Ni -2.005 1.615 -1.163", "Ni 2.005 -1.615 1.163", "Ni 2.005 1.615 -1.163", "Ni 0.000 -1.636 -2.324", "Ni 0.000 1.636 2.324", "Ni 4.050 0.000 0.000", "Ni 0.000 3.306 -2.355", "Ni 0.000 -3.306 2.355", "Ni -2.033 -3.332 -1.188", "Ni -2.033 3.332 1.187", "Ni 2.033 -3.332 -1.187", "Ni 2.033 3.332 1.188", "Ni -2.032 -0.019 -3.541", "Ni -2.032 0.019 3.541", "Ni 2.032 -0.019 -3.541", "Ni 2.032 0.019 3.541"]}, "run_times": ["r²SCAN relaxation of the perfect crystal, in the DFT code (2 atoms): 16 s on 8 vCPUs (AMD EPYC).", "a search of a boundary's structures on the learned potential PET-MAD (42 atoms): 54 s on 16 vCPUs (AMD EPYC).", "r²SCAN relaxation of a fault, with single points of it and of the perfect crystal, in the DFT code (42 atoms): 952 s on 16 vCPUs (AMD EPYC).", "a search of a guest's sites and forms on the learned potential PET-MAD (168 atoms): 47 s on 16 vCPUs (Intel Xeon).", "r²SCAN runs of the wide cell without a guest, in the DFT code, 2 runs (168 atoms): 803 to 805 s each on 16 vCPUs (AMD EPYC 9755, Intel Xeon 6975P-C).", "r²SCAN relaxation and single point of a guest at one site, in the DFT code, 5 runs (168 atoms): 1,099 to 2,230 s each on 32 vCPUs (AMD EPYC 9755).", "PBEsol search for the perfect crystal's volume, in the DFT code (2 atoms): 5 s on 8 vCPUs (AMD EPYC).", "PBEsol single points on r²SCAN's structures, in the DFT code, 3 runs (168 atoms): 617 to 993 s each on 16 vCPUs (Intel Xeon, Intel Xeon 6975P-C).", "RPBE search for the perfect crystal's volume, in the DFT code (2 atoms): 7 s on 8 vCPUs (AMD EPYC).", "RPBE single points on r²SCAN's structures, in the DFT code (168 atoms): 371 s on 16 vCPUs (AMD EPYC).", "RPBE single points on r²SCAN's structures, in the DFT code, 2 runs (168 atoms): 663 to 794 s each on 32 vCPUs (AMD EPYC 9755)."]}